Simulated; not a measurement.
{"series": "Wet etching by OH⁻, with 3 further water molecules: M(NH₂)₂(NH₃)–NHM(NH₂)₂(NH₃)", "what_changes": "the element M", "about": "These values are gathered from the members' own records, and the series may have further members that aren't given here. A pair of members is compared in the methods that have both. The methods disagree on it if two put it in opposite orders, each by more than any stated margin, and it's otherwise too close to tell if one is within that margin. Signs are counted likewise. A percentage is null where the mean size is within the margin. Agreement between methods doesn't show that they're right.", "quantities": [{"quantity": "the free-energy barrier at 25 °C, in kJ/mol, as the largest rise from the separate reactants, their complex or an intermediate", "methods_and_checks": ["Each cluster is a free molecule, whose name gives the bond that breaks after a dash, or as atoms 1 and 2 of its SMILES, and one step's rate isn't a film's etch rate. The functionals' values are def2-TZVPD single points by PySCF 2.15.1, in SMD water unless another continuum is named, on B3LYP-D4's structures, which a learned potential proposed, and with B3LYP-D4's vibrations. Any CCSD(T) is Psi4 1.11's DLPNO, with MP2's correction to the basis limit and ωB97M-V's solvation. The separate reactants are the cluster alone, and the etchant with its waters, each at 1 mol/L but for water, which is pure. Every method's barrier is along the path whose top is the lowest found by ωB97M-V, though it may start from a minimum beside that path, and every method's highest free energy is on that same path, which needn't be the lowest by the other methods. These calculations missed their check against measurements. ωB97M-V's barriers are 13 kJ/mol (17%) off on average for molecules in water, and order 49 of 53 clearly different pairs rightly, but its differences are about as far off as the measured ones are large. Against films' etch rates it's 27 kJ/mol (30%) off for Si, Ge and their compounds, and 44 (54%) too low for metals' oxides. It orders only 24 of 35 clear pairs of films rightly, and wrongly makes nitride faster than silica in dilute HF, and Ge slower than Si in H₂O₂.", "A metal starts with at most four neighbours here, fewer than it has in many solids, and so may react far more easily than its film. Its levels include its uptake of water, which is taken to be fast, so they aren't like for like with a nonmetal's. It can take up only the case's own few waters, which it shares with any second metal, so it may still have too few.", "Water's own path also runs in such a bath, so a barrier above water's doesn't mean that this etchant slows the step."], "members": [{"member": "Al(NH₂)₂(NH₃)–NHAl(NH₂)₂(NH₃)", "note": "Hydrolysis. The cluster's form has NH₂(Al) and NH₂(Al)(Al) in place of the named form's NH(Al)(Al) and NH₃(Al), since none was found that is clearly lower by ωB97M-V. Its record lists a doubt.", "ωB97M-V": 36.0, "PBE0-D3(BJ)": 34.2, "r²SCAN-D4": 33.3, "LC-ωPBE-D3(BJ)": 38.1, "ωB97M-V in C-PCM": 35.7}, {"member": "In(NH₂)₂(NH₃)–NHIn(NH₂)₂(NH₃)", "note": "Hydrolysis. The cluster's form has NH₂(In) and NH₂(In)(In) in place of the named form's NH(In)(In) and NH₃(In), since none was found that is clearly lower by ωB97M-V.", "ωB97M-V": 44.4, "PBE0-D3(BJ)": 41.0, "r²SCAN-D4": 42.5, "LC-ωPBE-D3(BJ)": 44.5, "ωB97M-V in C-PCM": 41.3}], "agreement": {"margin": 4.0, "all methods": {"on_each_member's_sign": {"agree": 2, "disagree": 0}, "on_each_pair's_order": {"agree": 1, "disagree": 0}}, "PBE0-D3(BJ) against ωB97M-V": {"on_each_member's_sign": {"agree": 2, "disagree": 0}, "on_each_pair's_order": {"agree": 1, "disagree": 0}, "mean_difference": -2.6, "mean_absolute_difference_as_percent_of_the_mean_size": 6.5, "mean_absolute_difference_in_changes_between_members_as_percent_of_their_mean_size": 19.0}, "r²SCAN-D4 against ωB97M-V": {"on_each_member's_sign": {"agree": 2, "disagree": 0}, "on_each_pair's_order": {"agree": 1, "disagree": 0}, "mean_difference": -2.3, "mean_absolute_difference_as_percent_of_the_mean_size": 5.7, "mean_absolute_difference_in_changes_between_members_as_percent_of_their_mean_size": 9.5}, "LC-ωPBE-D3(BJ) against ωB97M-V": {"on_each_member's_sign": {"agree": 2, "disagree": 0}, "on_each_pair's_order": {"agree": 1, "disagree": 0}, "mean_difference": 1.1, "mean_absolute_difference_as_percent_of_the_mean_size": 2.7, "mean_absolute_difference_in_changes_between_members_as_percent_of_their_mean_size": 23.8}, "ωB97M-V in C-PCM against ωB97M-V": {"on_each_member's_sign": {"agree": 2, "disagree": 0}, "on_each_pair's_order": {"agree": 1, "disagree": 0}, "mean_difference": -1.7, "mean_absolute_difference_as_percent_of_the_mean_size": 4.2, "mean_absolute_difference_in_changes_between_members_as_percent_of_their_mean_size": 33.3}}}, {"quantity": "the path's highest free energy above the separate reactants at 25 °C, in kJ/mol", "methods_and_checks": ["Each cluster is a free molecule, whose name gives the bond that breaks after a dash, or as atoms 1 and 2 of its SMILES, and one step's rate isn't a film's etch rate. The functionals' values are def2-TZVPD single points by PySCF 2.15.1, in SMD water unless another continuum is named, on B3LYP-D4's structures, which a learned potential proposed, and with B3LYP-D4's vibrations. Any CCSD(T) is Psi4 1.11's DLPNO, with MP2's correction to the basis limit and ωB97M-V's solvation. The separate reactants are the cluster alone, and the etchant with its waters, each at 1 mol/L but for water, which is pure. Every method's barrier is along the path whose top is the lowest found by ωB97M-V, though it may start from a minimum beside that path, and every method's highest free energy is on that same path, which needn't be the lowest by the other methods. These calculations missed their check against measurements. ωB97M-V's barriers are 13 kJ/mol (17%) off on average for molecules in water, and order 49 of 53 clearly different pairs rightly, but its differences are about as far off as the measured ones are large. Against films' etch rates it's 27 kJ/mol (30%) off for Si, Ge and their compounds, and 44 (54%) too low for metals' oxides. It orders only 24 of 35 clear pairs of films rightly, and wrongly makes nitride faster than silica in dilute HF, and Ge slower than Si in H₂O₂.", "A metal starts with at most four neighbours here, fewer than it has in many solids, and so may react far more easily than its film. Its levels include its uptake of water, which is taken to be fast, so they aren't like for like with a nonmetal's. It can take up only the case's own few waters, which it shares with any second metal, so it may still have too few.", "Water's own path also runs in such a bath, so a barrier above water's doesn't mean that this etchant slows the step."], "members": [{"member": "Al(NH₂)₂(NH₃)–NHAl(NH₂)₂(NH₃)", "ωB97M-V": -92.1, "PBE0-D3(BJ)": -76.3, "r²SCAN-D4": -94.7, "LC-ωPBE-D3(BJ)": -83.6, "ωB97M-V in C-PCM": -66.6}, {"member": "In(NH₂)₂(NH₃)–NHIn(NH₂)₂(NH₃)", "ωB97M-V": -72.5, "PBE0-D3(BJ)": -46.8, "r²SCAN-D4": -82.3, "LC-ωPBE-D3(BJ)": -61.5, "ωB97M-V in C-PCM": -41.6}], "agreement": {"margin": 4.0, "all methods": {"on_each_member's_sign": {"agree": 2, "disagree": 0}, "on_each_pair's_order": {"agree": 1, "disagree": 0}}, "PBE0-D3(BJ) against ωB97M-V": {"on_each_member's_sign": {"agree": 2, "disagree": 0}, "on_each_pair's_order": {"agree": 1, "disagree": 0}, "mean_difference": 20.8, "mean_absolute_difference_as_percent_of_the_mean_size": 25.2, "mean_absolute_difference_in_changes_between_members_as_percent_of_their_mean_size": 50.5}, "r²SCAN-D4 against ωB97M-V": {"on_each_member's_sign": {"agree": 2, "disagree": 0}, "on_each_pair's_order": {"agree": 1, "disagree": 0}, "mean_difference": -6.2, "mean_absolute_difference_as_percent_of_the_mean_size": 7.5, "mean_absolute_difference_in_changes_between_members_as_percent_of_their_mean_size": 36.7}, "LC-ωPBE-D3(BJ) against ωB97M-V": {"on_each_member's_sign": {"agree": 2, "disagree": 0}, "on_each_pair's_order": {"agree": 1, "disagree": 0}, "mean_difference": 9.75, "mean_absolute_difference_as_percent_of_the_mean_size": 11.8, "mean_absolute_difference_in_changes_between_members_as_percent_of_their_mean_size": 12.8}, "ωB97M-V in C-PCM against ωB97M-V": {"on_each_member's_sign": {"agree": 2, "disagree": 0}, "on_each_pair's_order": {"agree": 1, "disagree": 0}, "mean_difference": 28.2, "mean_absolute_difference_as_percent_of_the_mean_size": 34.3, "mean_absolute_difference_in_changes_between_members_as_percent_of_their_mean_size": 27.6}}}]}